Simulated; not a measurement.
{"reaction": "Mo(CH2CHCH2)Cp(CO)2 + SiH2Cl2 → MoHCp(CO)2 + SiHCl2CH2CHCH2", "what": "Exchange of ligands in the gas: CH2CHCH2 on Mo changes places with H on the Si of SiH2Cl2.", "abbreviations": {"Cp": "cyclopentadienyl, C5H5", "CH2CHCH2": "allyl"}, "about": "One reaction of two uncharged molecules in the gas. The first is a precursor for atomic layer or chemical vapour deposition, a fragment of one or the product of its earlier exchanges, and the other a co-reactant, etchant, by-product or radical that it may meet. Such reactions run where doses overlap, and are only analogues of those on a surface. The reaction was listed by rule, so the same pair may react faster in another way, and its molecules may never have been made. Each is taken as a monomer, though some, such as BH3 and many of Al's, dimerise. Formulas show which atoms are joined, and no multiple bonds.", "method": {"program": "PySCF 2.15.1, in Gaussian basis sets with density fitting. Elements beyond Kr have scalar-relativistic core potentials, and lighter ones no relativity.", "search": "The learned potential OrbMol-v2 searched each molecule's shapes, conformers and spins. It sought the path from random guesses with the bonds half made, and by drawing the free molecules together, and followed each saddle down on both sides. Isomers of one complex are taken to interconvert freely.", "structures": "The lowest few forms of each molecule and the lowest path's saddles were relaxed in ωB97X-D3(BJ), in def2-TZVP with def2-SVP on C and H. So were that path's intermediates, and the reactants' complex and the deepest one where the potential binds them by over 34 kJ/mol, in one whole spin. That functional also gave the harmonic vibrations (by finite differences), the dipoles, the Mayer bond orders and the Hirshfeld charges, whose free atoms are spherical, spin-restricted Hartree–Fock ones.", "energies": "Single points on those structures in def2-TZVPD, with no counterpoise correction. ωB97M-V is the main method, and each molecule has the spin that is lowest in it. Open shells are unrestricted, and so is a singlet saddle, pair's complex or molecule with a partly filled d shell, where ωB97X-D3(BJ) finds that lower. Those states were tested for stability only in that functional, from which the others start. The d⁰ molecules of Cr, Ru and Os were tested too, unless a doubt says otherwise, but are taken as open shells only where all four functionals prefer that by 8 kJ/mol or more, since exact exchange favours it. Other singlet molecules are restricted and untested. r²SCAN has no exact exchange, and usually puts barriers too low. Spin–orbit coupling is left out, but for the levels of free O, OH and halogen atoms, which are from separate first-order PBE0 runs in our DFT code.", "thermal_terms": "Ideal gases at 1 bar, of rigid rotors with unscaled harmonic vibrations, each in one conformer. The entropy of modes under about 100 cm⁻¹ is damped by Grimme's formula. All the methods share these terms.", "rates": "Transition-state theory from the free reactants over each saddle, with Eckart's tunnelling. That is in series with their meeting, as hard spheres 5 Å across, and with the products' parting, by detailed balance with such a meeting (or for a single product, with its falling apart at kT/h). They're forward rates, in the limit of high pressure, with any complex in a steady state. An error of 10 kJ/mol changes one eightfold at 300 °C. The shared entropies' error can be tenfold too, and isn't in the spread."}, "known_errors": ["Against measurements on small molecules, ωB97M-V missed three of our five marks. Its reaction enthalpies are off by 7 kJ/mol on average (8%) in 27 cases with no transition metal, which passed, and by 20 (24%) in 14 with one, which missed. Its 16 rates of abstraction are off threefold on average, which passed. Its 12 other rates are off twentyfold, and their changes between like cases by 106%, which missed. The worst are its only two of transition metals: Ti(NMe2)4 with NH3 is ten million times too slow, for no known reason, and Fe(CO)4 with H2, which changes spin, 20,000 times too fast. Its 20 activation energies are off by 7 kJ/mol (42%), which missed. In that order CCSD(T), which lacks that Ti case, is off by 6%, 16%, elevenfold, eightfold and 21%. Four more cases have no calculated rate. Nearly all the rates are of silanes and germanes, and none is of Mo, W, Ru, Rh or Ir, nor of an exchange between centres, a silylation, an addition to an oxo or a transfer of O.", "In 47 random cases with a rate, most of them small, a separate search from other random starts gave one over ten times higher in 1 (2%), by 300,000 times, and over ten times lower in 2.", "DFT refines only the potential's lowest saddle for a stage, unless that fails. "], "molecules": {"Mo(CH2CHCH2)Cp(CO)2": {"spin": "singlet", "reacting_bonds": ["Mo–C 2.20 Å, order 0.59; summed over that group's 3 donor atoms, 1.98"], "charges_e": ["Mo +0.38"], "dipole_D": 3.95, "symmetry_number": 1}, "SiH2Cl2": {"spin": "singlet", "reacting_bonds": ["Si–H 1.47 Å, order 0.94"], "charges_e": ["Si +0.35"], "dipole_D": 1.23, "symmetry_number": 2}, "MoHCp(CO)2": {"spin": "singlet", "other_spins_over_it_kJ_mol": {"triplet": {"ωB97M-V": 9.6, "PW6B95-D3(BJ)": 25.3, "PBE0-D3(BJ)": 18.6, "r²SCAN-D4": 17.5}}, "reacting_bonds": ["Mo–H 1.67 Å, order 0.80"], "charges_e": ["Mo +0.36"], "dipole_D": 3.51, "symmetry_number": 1}, "SiHCl2CH2CHCH2": {"spin": "singlet", "reacting_bonds": ["Si–C 1.86 Å, order 1.08"], "charges_e": ["Si +0.36"], "dipole_D": 1.85, "symmetry_number": 1}}, "reaction_enthalpy_at_298_K_kJ_mol": {"ωB97M-V": 125.5, "PW6B95-D3(BJ)": 133.1, "PBE0-D3(BJ)": 133.6, "r²SCAN-D4": 135.2, "range": "9.7 kJ/mol, 7% of their mean size", "signs": "agree"}, "of_which_zero_point_kJ_mol": -6.7, "reaction_entropy_at_298_K_J_mol_K": 42.1, "ωB97M-V_reaction_free_energy_at_1_bar_kJ_mol": {"100 °C": 110.2, "200 °C": 106.6, "300 °C": 103.0, "400 °C": 99.4}, "paths": [{"whole_spin": "singlet", "tries": 208, "path": "The lowest found. A lower one may exist.", "stages": [{"saddle_between": "the reactants' complex and the products' complex, by descents on the potential, whose saddle is like this one", "imaginary_mode_cm-1": "286i", "enthalpy_over_the_free_reactants_at_298_K_kJ_mol": {"ωB97M-V": 135.0, "PW6B95-D3(BJ)": 129.5, "PBE0-D3(BJ)": 133.0, "r²SCAN-D4": 141.1, "range": "11.6 kJ/mol, 9% of their mean size", "signs": "agree"}, "of_which_zero_point_kJ_mol": 2.2, "entropy_at_298_K_J_mol_K": -187.7, "parting": ["Mo–C 2.36 Å, order 0.68; summed over that group's 3 donor atoms, 0.86", "Si–H 1.60 Å, order 0.56"], "forming": ["Mo–H 1.84 Å, order 0.37", "Si–C 2.19 Å, order 0.61"], "other_bonds_between_the_two": ["Mo–Si 2.88 Å, order 0.35", "C–Si 2.68 Å, order 0.15"], "charge_on_the_first_reactants_atoms_e": 0.26, "structure_Å": "Mo 0.00 0.00 0.00; C -0.79 2.07 0.80; H -1.67 2.40 0.22; H -1.03 1.83 1.84; C 0.38 2.84 0.59; H 1.16 2.77 1.37; C 0.72 3.52 -0.57; H 1.56 4.22 -0.55; H -0.09 3.76 -1.27; C 1.15 -0.05 2.06; H 1.23 0.81 2.72; C 2.09 -0.40 1.05; H 3.01 0.12 0.81; C 1.60 -1.58 0.42; H 2.11 -2.10 -0.39; C 0.37 -1.96 1.04; H -0.21 -2.85 0.82; C 0.08 -0.99 2.05; H -0.77 -1.00 2.74; C -1.96 -0.13 -0.05; O -3.10 -0.26 0.01; C -0.26 -1.05 -1.70; O -0.45 -1.67 -2.64; Cl 2.64 0.05 -2.37; Si 1.69 1.79 -1.50; H 2.84 2.05 -0.62; H 0.23 1.13 -1.43; Cl 1.60 2.83 -3.30"}], "lowest_complexes_found": [{"what": "the products' complex", "enthalpy_over_the_free_reactants_at_298_K_kJ_mol": {"ωB97M-V": -39.0, "PW6B95-D3(BJ)": -34.1, "PBE0-D3(BJ)": -46.0, "r²SCAN-D4": -31.4, "range": "14.6 kJ/mol, 39% of their mean size", "signs": "agree"}, "entropy_at_298_K_J_mol_K": -162.2, "parting": ["Mo–C 3.80 Å, order 0.00", "Si–H 1.82 Å, order 0.30"], "forming": ["Mo–H 1.72 Å, order 0.54", "Si–C 1.87 Å, order 1.10"], "other_bonds_between_the_two": ["Mo–Si 2.47 Å, order 0.72", "Mo–H 1.72 Å, order 0.55", "C–H 1.93 Å, order 0.13", "C–H 1.91 Å, order 0.13"], "charge_on_the_first_reactants_atoms_e": 0.17}]}], "rates": {"°C": [100, 200, 300, 400], "log10_rate_constant_cm3_per_molecule_and_s": {"ωB97M-V": [-35.1, -31.0, -28.3, -26.4], "PW6B95-D3(BJ)": [-34.4, -30.4, -27.8, -25.9], "PBE0-D3(BJ)": [-34.9, -30.8, -28.1, -26.2], "r²SCAN-D4": [-36.0, -31.7, -28.9, -26.8], "range": [1.6, 1.3, 1.1, 0.9]}, "ωB97M-V_log10_chance_per_collision": [-25.6, -21.5, -18.8, -16.9], "ωB97M-V_limited_at_300_°C_by": "a saddle", "ωB97M-V_tunnelling_factor_at_the_highest_saddle": [1.1, 1.0, 1.0, 1.0]}, "doubts": ["Some of these results are doubtful; see the notes after them."], "notes_on_the_results": {"doubts": ["On the potential the singlet saddle's descent towards the reactants stops in a strained form, about 86 kJ/mol over them. The way between the two wasn't sought, so the barrier may be higher."]}, "run_times": ["search over shapes, conformers and spins, with the learned potential OrbMol-v2, 4 runs (5 to 23 atoms): 13 to 249 s each on 4 vCPUs (AMD EPYC, Intel Xeon).", "ωB97X-D3(BJ) relaxations and vibrations, and single points in four functionals, in PySCF, 3 runs (12 to 23 atoms): 404 to 6,035 s each on 8 vCPUs (AMD EPYC, Intel Xeon).", "ωB97X-D3(BJ) relaxations and vibrations, and single points in four functionals, in PySCF (5 atoms): 66 s on 4 vCPUs (AMD EPYC).", "search for a reaction's path, with the learned potential OrbMol-v2, 2 runs (28 atoms): 2,032 to 2,429 s each on 16 vCPUs (AMD EPYC).", "ωB97X-D3(BJ) saddle search and vibrations, and single points in four functionals, in PySCF (28 atoms): 4,948 s on 16 vCPUs (AMD EPYC).", "ωB97X-D3(BJ) relaxation of a complex, its vibrations, and single points in four functionals, in PySCF (28 atoms): 4,656 s on 16 vCPUs (AMD EPYC)."]}